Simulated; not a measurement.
{"formula": "NaY(SO4)2", "space_group": "P2_1/m", "property": "phonon spectrum", "method": {"name": "harmonic phonons by finite displacements in r²SCAN", "program": "The DFT code for the forces and phonopy 4.13 for the interpolation, with our own scripts for the force constants and sums", "known_error": "In our tests of r²SCAN on insulators without moments, the highest optical frequency at Γ, without any longitudinal shift, was typically 1.3% from the measured one (91 crystals) and the entropy at 298 K 1.2% (62), with nine in ten within about 6 and 4%, but one soft polar mode was 30% too low."}, "notes": ["The force constants are from frozen waves at 8 distinct wavevectors, on a superlattice that is at least 9 Å across.", "The LO–TO splitting is from Born charges and ε∞ found by perturbation theory with r²SCAN.", "The optical frequencies at Γ are without the shift of the longitudinal modes.", "On a superlattice under 10 Å across the displacements may be off by 5% or more, since it has few of the long waves on which they rest.", "The sums over the modes are given whether or not the crystal survives to each temperature, and leave out anharmonicity and thermal expansion.", "An instability between the calculated wavevectors could be missed, as could a weak one to a uniform strain.", "The Debye temperature is that of a Debye spectrum with the same mean frequency, and can lie far from the usual one, which rests on the sound waves.", "The dispersion's lines are in the reciprocal axes of the conventional cell, and run from Γ up to the wave that doubles the primitive cell. A point with * is interpolated, which is least sure for the lowest branches, and can make a real mode imaginary. At ζ = 0 the longitudinal modes have their shift for that direction. On a superlattice under 10 Å across, a low mode with * can be off by half or more, as one was in our test of HfVGe.", "Wavevectors q are in the reciprocal axes of the conventional cell.", "The remaining notes are on the crystal's structure and ground state.", "The gap in r²SCAN is typically 20 to 30% too narrow, by our tests."], "structure": {"cell": {"a": 4.671, "b": 6.898, "c": 9.527, "beta": 97.32}, "sites": [["Na", "2e", 0.1348, 0.25, 0.3457], ["Y", "2e", 0.1516, 0.25, 0.8188], ["S", "2e", 0.6398, 0.25, 0.0719], ["S", "2e", 0.6658, 0.25, 0.5867], ["O", "2e", 0.322, 0.25, 0.0651], ["O", "2e", 0.3616, 0.25, 0.6171], ["O", "2e", 0.6707, 0.25, 0.435], ["O", "2e", 0.7, 0.25, 0.9209], ["O", "4f", 0.1801, 0.5802, 0.3418], ["O", "4f", 0.2334, 0.5773, 0.8544]], "relaxed_in": "r²SCAN", "starting_structure": "a guess, made by putting other elements into another crystal's structure, and relaxing or resizing it with learned potentials"}, "values": {"has_imaginary_modes": false, "highest_frequency_cm-1": 1312, "optical_frequencies_at_gamma_cm-1": [58, 77, 85, 93, 106, 108, 113, 127, 127, 129, 138, 140, 143, 152, 156, 164, 166, 166, 171, 189, 193, 199, 212, 215, 218, 227, 239, 244, 248, 280, 290, 292, 307, 405, 406, 409, 423, 470, 487, 507, 516, 579, 594, 595, 595, 596, 597, 606, 617, 657, 659, 675, 687, 1000, 1000, 1006, 1008, 1062, 1065, 1076, 1076, 1081, 1087, 1136, 1145, 1166, 1181, 1235, 1288], "highest_longitudinal_frequency_at_gamma_cm-1": 1312, "frequencies_at_zone_boundary_cm-1": {"q = (0, 0, 1/2)": [36, 43, 52, 57, 58, 90, 98, 106, 109, 111, 128, 128, 135, 140, 146, 148, 152, 153, 154, 165, 167, 179, 183, 188, 208, 212, 217, 218, 226, 237, 243, 249, 291, 292, 316, 327, 405, 405, 411, 422, 470, 487, 507, 516, 580, 591, 595, 596, 599, 599, 612, 612, 660, 663, 687, 688, 1001, 1003, 1006, 1013, 1062, 1066, 1075, 1076, 1082, 1098, 1136, 1147, 1165, 1229, 1236, 1312], "q = (0, 1/2, 0)": [37, 37, 75, 75, 96, 96, 108, 108, 126, 126, 137, 137, 143, 143, 150, 150, 152, 152, 168, 168, 182, 182, 188, 188, 213, 213, 217, 217, 238, 238, 246, 246, 269, 269, 295, 295, 407, 407, 415, 415, 479, 479, 511, 511, 592, 592, 596, 596, 599, 599, 607, 607, 660, 660, 681, 681, 1000, 1000, 1007, 1007, 1070, 1070, 1077, 1077, 1091, 1091, 1138, 1138, 1216, 1216, 1265, 1265], "q = (0, 1/2, 1/2)": [49, 49, 78, 78, 100, 100, 109, 109, 129, 129, 133, 133, 145, 145, 150, 150, 153, 153, 166, 166, 176, 176, 188, 188, 214, 214, 215, 215, 234, 234, 246, 246, 269, 269, 303, 303, 409, 409, 414, 414, 478, 478, 511, 511, 593, 593, 596, 596, 599, 599, 606, 606, 662, 662, 681, 681, 1001, 1001, 1008, 1008, 1066, 1066, 1078, 1078, 1097, 1097, 1135, 1135, 1210, 1210, 1271, 1271], "q = (1/2, 0, 0)": [58, 75, 78, 81, 86, 90, 93, 106, 108, 111, 117, 121, 121, 127, 135, 149, 159, 159, 165, 168, 179, 180, 184, 194, 197, 210, 212, 218, 239, 241, 246, 250, 255, 280, 290, 292, 405, 409, 419, 434, 471, 492, 522, 532, 583, 590, 595, 596, 598, 601, 605, 612, 660, 664, 674, 687, 998, 1001, 1003, 1004, 1070, 1071, 1078, 1088, 1126, 1134, 1146, 1153, 1164, 1233, 1242, 1244], "q = (1/2, 0, 1/2)": [60, 63, 85, 88, 89, 92, 100, 107, 110, 110, 118, 126, 126, 127, 139, 152, 156, 160, 165, 165, 172, 174, 184, 193, 202, 207, 209, 224, 239, 239, 241, 251, 262, 264, 291, 291, 405, 408, 422, 432, 472, 492, 522, 531, 583, 590, 594, 595, 600, 601, 609, 609, 659, 664, 675, 688, 997, 1000, 1004, 1005, 1070, 1071, 1079, 1091, 1115, 1139, 1146, 1154, 1185, 1211, 1244, 1248], "q = (1/2, 1/2, 0)": [86, 86, 96, 96, 100, 100, 111, 111, 118, 118, 129, 129, 144, 144, 156, 156, 158, 158, 171, 171, 177, 177, 184, 184, 206, 206, 218, 218, 232, 232, 244, 244, 266, 266, 271, 271, 415, 415, 421, 421, 482, 482, 527, 527, 591, 591, 595, 595, 599, 599, 603, 603, 663, 663, 681, 681, 1000, 1000, 1004, 1004, 1073, 1073, 1082, 1082, 1118, 1118, 1156, 1156, 1210, 1210, 1241, 1241], "q = (1/2, 1/2, 1/2)": [90, 90, 97, 97, 104, 104, 111, 111, 126, 126, 126, 126, 149, 149, 155, 155, 160, 160, 166, 166, 175, 175, 182, 182, 207, 207, 218, 218, 232, 232, 242, 242, 263, 263, 269, 269, 415, 415, 420, 420, 484, 484, 526, 526, 591, 591, 595, 595, 600, 600, 602, 602, 662, 662, 682, 682, 999, 999, 1005, 1005, 1074, 1074, 1083, 1083, 1117, 1117, 1162, 1162, 1207, 1207, 1241, 1241]}, "dispersion_cm-1": {"(ζ, 0, 0)": {"ζ = 0": [0, 0, 0, 58, 77, 85, 93, 107, 108, 113, 127, 129, 132, 138, 141, 143, 152, 156, 164, 166, 171, 173, 190, 193, 199, 213, 218, 227, 239, 244, 248, 269, 290, 292, 303, 307, 405, 406, 409, 423, 470, 489, 507, 522, 579, 595, 595, 595, 597, 600, 606, 617, 659, 664, 685, 687, 1000, 1000, 1006, 1009, 1062, 1065, 1076, 1076, 1083, 1133, 1136, 1145, 1166, 1235, 1235, 1288], "ζ = 1/4*": [50, 56, 69, 79, 85, 95, 101, 102, 109, 109, 123, 124, 128, 136, 141, 142, 146, 156, 165, 166, 171, 177, 181, 187, 203, 211, 216, 221, 238, 240, 250, 256, 280, 290, 292, 295, 405, 407, 415, 429, 470, 491, 516, 527, 582, 589, 593, 596, 597, 601, 609, 612, 660, 662, 679, 690, 998, 1000, 1004, 1008, 1065, 1072, 1075, 1089, 1104, 1128, 1146, 1153, 1160, 1232, 1237, 1269], "ζ = 1/2": [58, 75, 78, 81, 86, 90, 93, 106, 108, 111, 117, 121, 121, 127, 135, 149, 159, 159, 165, 168, 179, 180, 184, 194, 197, 210, 212, 218, 239, 241, 246, 250, 255, 280, 290, 292, 405, 409, 419, 434, 471, 492, 522, 532, 583, 590, 595, 596, 598, 601, 605, 612, 660, 664, 674, 687, 998, 1001, 1003, 1004, 1070, 1071, 1078, 1088, 1126, 1134, 1146, 1153, 1164, 1233, 1242, 1244]}, "(0, ζ, 0)": {"ζ = 0": [0, 0, 0, 58, 77, 86, 93, 106, 108, 113, 127, 127, 129, 138, 140, 143, 152, 156, 164, 165, 166, 171, 189, 199, 203, 215, 218, 223, 227, 244, 248, 264, 280, 292, 307, 317, 405, 406, 409, 423, 470, 487, 507, 515, 585, 594, 595, 596, 597, 600, 606, 617, 657, 659, 675, 687, 1000, 1000, 1006, 1008, 1065, 1076, 1076, 1081, 1087, 1092, 1136, 1166, 1181, 1232, 1235, 1288], "ζ = 1/4*": [19, 39, 51, 75, 90, 92, 103, 107, 115, 116, 130, 133, 137, 139, 143, 149, 150, 159, 166, 166, 170, 173, 183, 197, 207, 217, 219, 226, 228, 231, 251, 254, 275, 290, 300, 305, 406, 409, 409, 421, 473, 485, 508, 514, 588, 594, 595, 596, 597, 602, 604, 614, 658, 660, 677, 685, 1000, 1000, 1006, 1008, 1066, 1075, 1076, 1080, 1088, 1092, 1136, 1150, 1199, 1225, 1247, 1281], "ζ = 1/2": [37, 37, 75, 75, 96, 96, 108, 108, 126, 126, 137, 137, 143, 143, 150, 150, 152, 152, 168, 168, 182, 182, 188, 188, 213, 213, 217, 217, 238, 238, 246, 246, 269, 269, 295, 295, 407, 407, 415, 415, 479, 479, 511, 511, 592, 592, 596, 596, 599, 599, 607, 607, 660, 660, 681, 681, 1000, 1000, 1007, 1007, 1070, 1070, 1077, 1077, 1091, 1091, 1138, 1138, 1216, 1216, 1265, 1265]}, "(0, 0, ζ)": {"ζ = 0": [0, 0, 0, 58, 77, 85, 93, 108, 113, 116, 127, 129, 137, 138, 143, 146, 152, 156, 164, 166, 171, 172, 191, 193, 199, 213, 217, 218, 227, 239, 246, 248, 290, 292, 307, 331, 405, 406, 409, 423, 470, 488, 507, 516, 579, 595, 595, 596, 597, 600, 606, 617, 659, 664, 687, 688, 1000, 1004, 1006, 1013, 1062, 1065, 1076, 1076, 1081, 1098, 1136, 1145, 1166, 1230, 1235, 1312], "ζ = 1/4*": [21, 26, 34, 61, 70, 84, 101, 102, 113, 115, 128, 129, 132, 138, 146, 148, 152, 153, 161, 166, 167, 177, 187, 190, 204, 212, 217, 218, 227, 238, 244, 248, 291, 292, 311, 330, 405, 406, 410, 423, 470, 487, 507, 516, 580, 593, 595, 596, 598, 600, 608, 615, 660, 664, 687, 688, 1001, 1003, 1006, 1013, 1062, 1065, 1076, 1076, 1082, 1098, 1136, 1146, 1166, 1230, 1236, 1312], "ζ = 1/2": [36, 43, 52, 57, 58, 90, 98, 106, 109, 111, 128, 128, 135, 140, 146, 148, 152, 153, 154, 165, 167, 179, 183, 188, 208, 212, 217, 218, 226, 237, 243, 249, 291, 292, 316, 327, 405, 405, 411, 422, 470, 487, 507, 516, 580, 591, 595, 596, 599, 599, 612, 612, 660, 663, 687, 688, 1001, 1003, 1006, 1013, 1062, 1066, 1075, 1076, 1082, 1098, 1136, 1147, 1165, 1229, 1236, 1312]}}, "density_of_states": {"bin_width_cm-1": 100, "percent_of_modes": [8, 26, 16, 1, 8, 10, 9, 0, 0, 2, 10, 6, 4, 0]}, "mean_frequency_cm-1": 485, "mean_frequency_by_element_cm-1": {"Na": 163, "Y": 183, "S": 693, "O": 511}, "debye_temperature_of_the_mean_frequency_K": 931, "widest_gap_cm-1": 301, "branch_groups": [{"branches": 36, "range_cm-1": [0, 334], "kinetic_energy_percent": {"O": 56, "Na": 17, "Y": 16, "S": 11}}, {"branches": 4, "range_cm-1": [405, 434], "kinetic_energy_percent": {"O": 100}}, {"branches": 2, "range_cm-1": [470, 492], "kinetic_energy_percent": {"O": 99}}, {"branches": 2, "range_cm-1": [507, 532], "kinetic_energy_percent": {"O": 98}}, {"branches": 8, "range_cm-1": [579, 617], "kinetic_energy_percent": {"O": 77, "S": 22}}, {"branches": 2, "range_cm-1": [656, 665], "kinetic_energy_percent": {"O": 76, "S": 24}}, {"branches": 2, "range_cm-1": [674, 696], "kinetic_energy_percent": {"O": 78, "S": 22}}, {"branches": 4, "range_cm-1": [997, 1013], "kinetic_energy_percent": {"O": 95}}, {"branches": 12, "range_cm-1": [1062, 1312], "kinetic_energy_percent": {"O": 58, "S": 42}}], "zero_point_energy_meV_per_atom": 90.2, "vibrational_free_energy_meV_per_atom": {"50 K": 90, "100 K": 88, "200 K": 79, "298 K": 63, "600 K": -18, "1000 K": -177}, "vibrational_entropy_J_per_K_mol_atoms": {"50 K": 1.5, "100 K": 5.4, "200 K": 12.8, "298 K": 18.7, "600 K": 32.0, "1000 K": 43.6}, "isochoric_heat_capacity_J_per_K_mol_atoms": {"50 K": 3.4, "100 K": 8.1, "200 K": 13.2, "298 K": 16.4, "600 K": 21.4, "1000 K": 23.5}, "isochoric_specific_heat_at_298_K_J_per_g_K": 0.649, "mean_on_site_force_constant_N_per_m": {"Na": 43, "Y": 228, "S": 1262, "O": 370}, "rms_displacement_along_one_axis_at_298_K_Å": {"Na": 0.142, "Y": 0.084, "S": 0.086, "O": 0.115}, "rms_displacement_along_one_axis_at_0_K_Å": {"Na": 0.073, "Y": 0.038, "S": 0.042, "O": 0.063}, "rms_displacement_by_axis_at_298_K_Å": {"Na": {"a": 0.142, "b": 0.102, "c": 0.176}, "Y": {"a": 0.085, "b": 0.079, "c": 0.091}, "S": {"a": 0.086, "b": 0.087, "c": 0.088}, "O": {"a": 0.114, "b": 0.119, "c": 0.115}}}, "ground_state": {"method": "r²SCAN", "program": "dft", "energy_above_hull_meV_per_atom": 0, "magnetic_order": "none"}, "notes_on_the_results": {"notes": ["The zone's boundary is listed only where a wave doubles the cell. The softest mode there has 39% of its kinetic energy on Y, 39% on O and 18% on S, and moves the atoms mostly along b. O moves furthest."]}, "run_times": {"this_property": ["r²SCAN single point, 45 runs (24 atoms, 32 k-points): 23 to 37 s each on 4 vCPUs (Intel Xeon), summing to 22 min.", "r²SCAN single point, 138 runs (48 atoms, 16 k-points): 8 to 39 s each on 16 vCPUs, summing to 30 min.", "r²SCAN DFPT permittivity and Born charges with their ground state (24 atoms, 30 k-points, further k-points of its own for the field's response): 11 s on 16 vCPUs (AMD EPYC).", "phonopy, phonon spectrum and thermal properties from given force constants (24 atoms): 7 s on 4 vCPUs (AMD EPYC).", "phonopy, phonon density of states from given force constants (24 atoms): 4 s on 4 vCPUs (AMD EPYC).", "phonopy, phonon dispersion from given force constants (24 atoms): 2 s on 4 vCPUs (AMD EPYC).", "Together these used 9.6 vCPU-hours."]}}